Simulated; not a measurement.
{"formula": "Pt3SnSb5", "space_group": "P2/m", "property": "plasma frequency and Fermi velocity", "method": {"name": "r²SCAN", "program": "The DFT code and BoltzTraP2 26.3.1", "known_error": "In our tests on 28 metals, its plasma frequencies missed the measured ones by 13% in the median and were mostly too high, most of all in the magnets Fe and FeSn, at 1.7 and 2.6 times the measured."}, "notes": ["BoltzTraP2 interpolated the bands from 2674 irreducible k-points. The sums over the Fermi surface are at 300 K, without spin–orbit coupling. The plasma frequency is Drude's, unscreened. All electrons are taken to have one mean free path λ, which isn't calculated. Correlations that make electrons heavier are left out."], "structure": {"cell": {"a": 6.569, "b": 4.035, "c": 16.104, "beta": 90.53}, "sites": [["Pt", "1a", 0, 0, 0], ["Pt", "1h", 0.5, 0.5, 0.5], ["Pt", "2m", 0.0033, 0, 0.6653], ["Pt", "2n", 0.5009, 0.5, 0.1648], ["Sn", "2m", 0.3617, 0, 0.2624], ["Sb", "2m", 0.3664, 0, 0.9304], ["Sb", "2m", 0.3716, 0, 0.5967], ["Sb", "2n", 0.1305, 0.5, 0.098], ["Sb", "2n", 0.1318, 0.5, 0.4294], ["Sb", "2n", 0.1352, 0.5, 0.7617]], "relaxed_in": "r²SCAN", "starting_structure": "a guess, made by putting other elements into another crystal's structure, and relaxing or resizing it with learned potentials"}, "values": {"plasma_frequency_eV": 3.29, "rms_fermi_velocity_1e5_m_per_s": 6.61, "resistivity_times_mean_free_path_1e-16_ohm_m2": 31.8, "lowest_plasma_frequency_eV": 2.36, "highest_plasma_frequency_eV": 4.23, "resistivity_times_mean_free_path_along_best_axis_1e-16_ohm_m2": 19.7, "resistivity_times_mean_free_path_along_worst_axis_1e-16_ohm_m2": 58.2}, "ground_state": {"method": "r²SCAN", "program": "dft", "energy_above_hull_meV_per_atom": 0, "magnetic_order": "none"}, "notes_on_the_results": {"notes": ["The plasma frequency is 4.23 eV along b, 3.01 at 9° from the normal to the ab plane and 2.36 at 9° from a, with a root mean square of 3.29. On their own k-mesh, these sums have 0.22 states per eV and atom at the Fermi level.", "The resistivity times λ is 19.7 × 10⁻¹⁶ Ω m² along b, 37.8 at 6° from the normal to the ab plane and 58.2 at 6° from a, with a harmonic mean of 31.8."]}, "run_times": {"this_property": ["r²SCAN single point with band energies, 13 runs (18 atoms, 100 k-points): from 15 s (bands at 50 k-points) to 2.1 min (bands at 669 k-points) on 16 vCPUs (Intel Xeon), summing to 18 min.", "BoltzTraP2, band interpolation and Boltzmann transport, 5 runs (18 atoms): from 3 s (9 bands, 50 irreducible k-points) to 34 s (10 bands, 2,674 irreducible k-points) on 4 vCPUs (AMD EPYC), summing to 49 s.", "Together these used 4.9 vCPU-hours."]}}